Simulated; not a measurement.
{"series": "N₂ molecules in amorphous In–Ga–Zn oxide (In:Ga:Zn = 4:1:1)", "what_changes": "the site", "about": "These values are gathered from the members' own records, and the series may have further members that aren't given here. A pair of members is compared in the methods that have both. The methods disagree on it if two put it in opposite orders, each by more than any stated margin, and it's otherwise too close to tell if one is within that margin. Signs are counted likewise. A percentage is null where the mean size is within the margin. Agreement between methods doesn't show that they're right.", "quantities": [{"quantity": "the barrier of the lowest hop found at charge 0 (N₂ moves to another place), in eV", "methods_and_checks": ["Plane-wave PAW DFT in our DFT code, in periodic amorphous cells of about 72 metal atoms that a learned potential quenched and r²SCAN relaxed. r²SCAN found the structures, and the hybrids are single points there. DD-PBE0 has 1/ε∞ of exact exchange, and HISS is a double range-separated hybrid. Each site is an O that was chosen beside its cell's widest void. \"HSE06, relaxed\" is no single point, but has each structure converged again in HSE06. At each charge DFT relaxed starting structures about the site. Where a first round of those gave a form of the wanted sort, with an even number of electrons, a learned potential proposed more. The lowest form of that sort was taken, which needn't be the lowest in the cell. Where hops were searched, it then settled, step by step, into any lower minimum that it reaches with its charge kept, either over less than 0.2 eV or, if that minimum is no hop away, by a way no higher than its lowest hop. The film wasn't annealed about it. Only whole, neutral N₂ was searched. The first starts lay within about 3.5 Å of the chosen O, and were followed wherever they relaxed to. No dispersion correction was added, which would lower a molecule's energy in the film. Its turning and rattling are treated as harmonic vibrations, which is crude in a wide void. A hop moves the defect by over 1.5 Å, or changes which anions are bonded to each other. It keeps its charge all the way, and in r²SCAN has a barrier back of at least 0.15 eV. Ways on which the charge leaves for a band weren't aimed at, and don't count. A hop may only cross the void that it's in, and leaving that can take several times as much, so the lowest doesn't show how mobile it is. It starts beside its cell's widest void, so the barriers to leaving that are probably higher than those between narrower places. A hop's barrier is r²SCAN's highest saddle over the start, with no zero-point energy or correction for images. Where it has several, those within 0.1 eV of that one were tested too, and some lower ones, as where its prefactor is large. Its rate adds the waiting time over any of them that lengthens the wait by a quarter or more in some method. An untested one may still be the slowest. A rate is along that one way, and counts no time in any minimum but the start. A hop's end may fall further. A single hop may be undone, so these aren't the activation energies of diffusion. A hop is a site's lowest of its sort in r²SCAN, even where the defect would sooner ionise. A site has no value where none of that sort was converged, and may have none where its search suggests a lower one, so those that have one needn't be typical. Nor has it one in a method in which the hop is shallow, with a filled level at its start or a counted saddle over the conduction edge or within 0.3 eV of it. Of a site's hops that end with the same sort of bonds among anions, only the lowest counts, and none does where a lower way was left unjoined. At 14 sites of seven such defects in two compositions, r²SCAN's search was repeated with about twice the starts and paths. Two, of F and Cl in an O's place, found lower starts and hadn't ended. Of the others' 14 lowest barriers, eight stayed within 0.05 eV, and six fell, by 3 to 23%, so a lower hop is often missed. Converged again in cells four times as large, in r²SCAN at the lower cutoff, 13 barriers moved by 0.06 eV (root mean square; 4% of their mean), and one of them by about 20%. Another, which moves 26 atoms, didn't converge there. At the same structures, 94 r²SCAN barriers, none of them O₂'s, differed in VASP by 0.05 eV (root mean square; 4% of their mean), and the oxide ion's by 9%. Against the RPA at the same structures, 131 barriers of F, Cl, N₂ and the oxide ion differed by 8% in r²SCAN, 4% in HSE06, 5% in DD-PBE0 and 14% in HISS (root mean squares, over their mean of 1.3 eV). These defects' prefactors weren't tested, and nor was the harmonic approximation. We know of no measured barrier or rate that is surely this defect's, so these values are unchecked."], "members": [{"member": "cell 1, site 143", "note": "Its defect led to a lower form of the cell.", "r²SCAN": 1.28, "HSE06": 1.23, "DD-PBE0": 1.23, "HISS": 1.14, "HSE06, relaxed": 1.24}, {"member": "cell 2, site 165", "r²SCAN": 1.79, "HSE06": 1.94, "DD-PBE0": 1.96, "HISS": 2.13, "HSE06, relaxed": 1.95}, {"member": "cell 3, site 86", "r²SCAN": 1.23, "HSE06": 1.2, "DD-PBE0": 1.2, "HISS": 1.2, "HSE06, relaxed": 1.21}, {"member": "cell 4, site 170", "r²SCAN": 1.92, "HSE06": 1.75, "DD-PBE0": 1.76, "HISS": 1.72, "HSE06, relaxed": 1.71}, {"member": "cell 5, site 124", "r²SCAN": 3.19, "HSE06": 3.17, "DD-PBE0": 3.16, "HISS": 3.08, "HSE06, relaxed": 3.17}, {"member": "cell 6, site 121", "r²SCAN": 2.04, "HSE06": 2.1, "DD-PBE0": 2.1, "HISS": 2.11, "HSE06, relaxed": 2.12}, {"member": "cell 7, site 91", "r²SCAN": 1.26, "HSE06": 1.36, "DD-PBE0": 1.37, "HISS": 1.55, "HSE06, relaxed": 1.37}], "agreement": {"margin": 0.05, "all methods": {"on_each_member's_sign": {"agree": 7, "disagree": 0}, "on_each_pair's_order": {"agree": 16, "disagree": 1, "too_close_to_tell": 4}}, "HSE06 against r²SCAN": {"on_each_member's_sign": {"agree": 7, "disagree": 0}, "on_each_pair's_order": {"agree": 17, "disagree": 1, "too_close_to_tell": 3}, "mean_difference": 0.00571, "mean_absolute_difference_as_percent_of_the_mean_size": 4.6, "mean_absolute_difference_in_changes_between_members_as_percent_of_their_mean_size": 16.7}, "DD-PBE0 against r²SCAN": {"on_each_member's_sign": {"agree": 7, "disagree": 0}, "on_each_pair's_order": {"agree": 17, "disagree": 1, "too_close_to_tell": 3}, "mean_difference": 0.01, "mean_absolute_difference_as_percent_of_the_mean_size": 4.8, "mean_absolute_difference_in_changes_between_members_as_percent_of_their_mean_size": 17.3}, "HISS against r²SCAN": {"on_each_member's_sign": {"agree": 7, "disagree": 0}, "on_each_pair's_order": {"agree": 16, "disagree": 1, "too_close_to_tell": 4}, "mean_difference": 0.0314, "mean_absolute_difference_as_percent_of_the_mean_size": 9.3, "mean_absolute_difference_in_changes_between_members_as_percent_of_their_mean_size": 32.9}, "HSE06, relaxed against r²SCAN": {"on_each_member's_sign": {"agree": 7, "disagree": 0}, "on_each_pair's_order": {"agree": 17, "disagree": 1, "too_close_to_tell": 3}, "mean_difference": 0.00857, "mean_absolute_difference_as_percent_of_the_mean_size": 5.0, "mean_absolute_difference_in_changes_between_members_as_percent_of_their_mean_size": 18.7}}}, {"quantity": "the formation energy at charge 0, in eV", "methods_and_checks": ["Plane-wave PAW DFT in our DFT code, in periodic amorphous cells of about 72 metal atoms that a learned potential quenched and r²SCAN relaxed. r²SCAN found the structures, and the hybrids are single points there. DD-PBE0 has 1/ε∞ of exact exchange, and HISS is a double range-separated hybrid. Each site is an O that was chosen beside its cell's widest void. \"HSE06, relaxed\" is no single point, but has each structure converged again in HSE06. At each charge DFT relaxed starting structures about the site. Where a first round of those gave a form of the wanted sort, with an even number of electrons, a learned potential proposed more. The lowest form of that sort was taken, which needn't be the lowest in the cell. Where hops were searched, it then settled, step by step, into any lower minimum that it reaches with its charge kept, either over less than 0.2 eV or, if that minimum is no hop away, by a way no higher than its lowest hop. The film wasn't annealed about it. Only whole, neutral N₂ was searched. The first starts lay within about 3.5 Å of the chosen O, and were followed wherever they relaxed to. No dispersion correction was added, which would lower a molecule's energy in the film. Its turning and rattling are treated as harmonic vibrations, which is crude in a wide void. A formation energy counts from the free molecule at rest. A site that has no such form, as one that traps nothing, has no value. At 30 sites of ten such defects in three compositions, r²SCAN's search was repeated with up to twice the starts and other random shakes. Of their 55 forms, 51 kept their energy within 0.05 eV. The other four differed by 0.3 to 0.5 eV (20 to 35% of r²SCAN's mean gap), two each way, so a search can miss a lower form. In cells four times as large, relaxed again in r²SCAN at the lower cutoff and with no new search, 55 formation energies moved by 0.13 eV, and 39 levels by 0.12 (root mean squares; both about 9% of that gap). Those of charged added O, of two holes and of two trapped electrons moved by up to 0.5. At the same structures, 16 r²SCAN levels differed in VASP by 0.04 eV, and 47 formation energies by 0.08 (root mean squares; 3 and 6% of that gap). No energy or level of this defect in an amorphous film was compared with a measurement, so those and their trends with composition are unchecked."], "members": [{"member": "cell 1, site 143", "note": "Its defect led to a lower form of the cell.", "r²SCAN": 1.3, "HSE06": 1.47, "DD-PBE0": 1.44, "HISS": 1.03, "HSE06, relaxed": 1.48}, {"member": "cell 2, site 165", "r²SCAN": 1.14, "HSE06": 1.47, "DD-PBE0": 1.44, "HISS": 1.27, "HSE06, relaxed": 1.46}, {"member": "cell 3, site 86", "r²SCAN": 1.08, "HSE06": 1.48, "DD-PBE0": 1.46, "HISS": 1.38, "HSE06, relaxed": 1.47}, {"member": "cell 4, site 170", "r²SCAN": 1.38, "HSE06": 1.85, "DD-PBE0": 1.81, "HISS": 1.7, "HSE06, relaxed": 1.85}, {"member": "cell 5, site 124", "r²SCAN": 0.46, "HSE06": 0.83, "DD-PBE0": 0.81, "HISS": 0.72, "HSE06, relaxed": 0.82}, {"member": "cell 6, site 121", "r²SCAN": 0.75, "HSE06": 1.03, "DD-PBE0": 1.01, "HISS": 0.8, "HSE06, relaxed": 1.06}, {"member": "cell 7, site 91", "r²SCAN": 0.91, "HSE06": 1.27, "DD-PBE0": 1.24, "HISS": 1.08, "HSE06, relaxed": 1.27}], "agreement": {"margin": 0.05, "all methods": {"on_each_member's_sign": {"agree": 7, "disagree": 0}, "on_each_pair's_order": {"agree": 17, "disagree": 3, "too_close_to_tell": 1}}, "HSE06 against r²SCAN": {"on_each_member's_sign": {"agree": 7, "disagree": 0}, "on_each_pair's_order": {"agree": 18, "disagree": 0, "too_close_to_tell": 3}, "mean_difference": 0.34, "mean_absolute_difference_as_percent_of_the_mean_size": 33.9, "mean_absolute_difference_in_changes_between_members_as_percent_of_their_mean_size": 28.9}, "DD-PBE0 against r²SCAN": {"on_each_member's_sign": {"agree": 7, "disagree": 0}, "on_each_pair's_order": {"agree": 18, "disagree": 0, "too_close_to_tell": 3}, "mean_difference": 0.313, "mean_absolute_difference_as_percent_of_the_mean_size": 31.2, "mean_absolute_difference_in_changes_between_members_as_percent_of_their_mean_size": 28.4}, "HISS against r²SCAN": {"on_each_member's_sign": {"agree": 7, "disagree": 0}, "on_each_pair's_order": {"agree": 17, "disagree": 3, "too_close_to_tell": 1}, "mean_difference": 0.137, "mean_absolute_difference_as_percent_of_the_mean_size": 21.4, "mean_absolute_difference_in_changes_between_members_as_percent_of_their_mean_size": 58.7}, "HSE06, relaxed against r²SCAN": {"on_each_member's_sign": {"agree": 7, "disagree": 0}, "on_each_pair's_order": {"agree": 18, "disagree": 0, "too_close_to_tell": 3}, "mean_difference": 0.341, "mean_absolute_difference_as_percent_of_the_mean_size": 34.0, "mean_absolute_difference_in_changes_between_members_as_percent_of_their_mean_size": 26.2}}}]}